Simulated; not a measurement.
{"material": "Pm-3m Cu₃Au(111) on Pmc2₁ AlGaN₂(010) [wurtzite (10-10)]", "family": "metals on semiconductors and insulators", "design": {"substrate": "AlGaN2", "film": "Cu3Au", "fit": 1}, "method": "One abrupt interface between two stoichiometric slabs in vacuum, at 0 K, with the film strained to the substrate. Indices are on the axes of each space group's standard setting. Each crystal was relaxed beforehand in r²SCAN+rVV10 in VASP. The learned potential PET-MAD ranked its faces and endings, and with D3 chose the arrangement, and but for magnetic metals and some other magnets set the film's thinning and inner displacements and each slab's far face, which DFT holds as they are. r²SCAN+rVV10 in our DFT code (PAW, 480 eV, dipole correction) relaxed up to 6 Å on each side of the interface, and the same atoms of each slab alone, for up to three pairs of endings. The values are those of the pair with the highest work of separation less the cost of its two cuts, which is the potential's less what the bare slabs gain in DFT. Band edges are those of the unstrained bulk crystals in HSE06, plus any spin–orbit shift from r²SCAN in VASP, lined up by the atoms' potentials in each slab's middle, and followed to the interface along any field there.", "check_against_measurements": {"summary": "The barriers were compared with published measurements on 249 pairs, whatever face was measured and with a pair's two barriers related by its measured gap, and were 0.45 eV off for electrons and 0.53 for holes (root mean square), with the largest misses on wide gaps. Their differences between two substrates under one metal beat predicting none, though for electrons only narrowly without the gaps of over 5 eV, but those between two metals on one substrate didn't: they were 0.44 eV off against 0.38, though 70% of those measured at 0.2 eV or more had the right sign. The works were compared with those of 62 pairs, mostly from liquid drops on ceramics or glass and then raised by 28% (the median by which the solid metals' calculated surface energies exceed their liquids' measured surface tensions), and were 0.76 J/m² too high on average, most of all on nitrides, SiC and diamond, and their differences were worse than predicting none (1.04 against 0.54 J/m²). The dipole is unchecked. Where two metals' barriers were calculated to differ by 0.65 eV or more, the measured difference was typically a third of that, so a ranking of metals is the calculation's, and may not hold in real contacts. The 25 electron barriers that were calculated at 0.6 eV or less, with 1.5 eV or more for holes, were 0.5 eV too low on average. About a fifth of the library was added after this comparison: most of its magnets, ordered alloys and semimetals, every crystal of over 24 atoms, and those with Pr, Nd or a noble gas. Eleven electron barriers with those metals, seven of them Cr's, were then 0.77 eV off, or 0.43 without Cr on BN, which was 2.2 eV too low. Three more were stopped unfinished.", "properties": {"electron barrier": {"bar": "missed, with an error in a change of substrate of 0.63 eV, against a bar of 0.40 and 1.31 for predicting no change", "least_change_taken_as_resolved": "0.65 eV"}, "hole barrier": {"bar": "missed, with an error in a change of substrate of 0.80 eV, against a bar of 0.40 and 1.71 for predicting no change", "least_change_taken_as_resolved": "0.8 eV"}}, "failed": {"a barrier's change between two metals on one substrate": "an error of 0.44 eV, against a bar of 0.40 and 0.38 for predicting no change", "work of separation": "an error in a change of 1.04 J/m², against a bar of 0.45 and 0.54 for predicting no change"}}, "known_limit": "Against measurements of liquid metals on crystals with a gap, this method's works of separation did worse than predicting no change. They are those of ideal, clean faces, and can be many times the measured ones, above all on diamond, SiC and nitrides.", "warnings": ["Under this face, AlGaN₂'s ordered cell has planes with unlike shares of Ga and Al, where a random alloy's are alike. So its bare levels and the values belong to this ordering and ending, and needn't be the alloy's.", "AlGaN₂ is a small ordered cell, which stands for a crystal whose mixed atoms are usually disordered. Its gap and band edges may differ from a random one's by a few tenths of an eV.", "Nothing tests how far the two crystals would react in time, or whether this interface could be grown. Other faces, endings or oxygen contents can give very different values."], "substrate": {"formula": "AlGaN2", "space_group": "Pmc2_1", "lattice_lengths_A": [3.141, 5.435, 5.088], "face": "(010)", "cells_in_the_ending": 1, "outer_planes_before_relaxing": "GaN, AlN at 0.9 Å, AlN at 2.7 Å", "on_the_relaxed_bare_face": "each element's outermost atom lies at a depth of 0.0 Å for N, 0.2 Å for Ga and 0.8 Å for Al", "hse06_gap_eV": 4.39, "r2scan_rvv10_gap_without_spin_orbit_coupling_eV": 3.55, "spin_orbit_coupling_included": true, "bare_ionisation_energy_eV": 6.84, "bare_electron_affinity_eV": 2.45}, "film": {"formula": "Cu3Au", "space_group": "Pm-3m", "lattice_lengths_A": [3.726, 3.726, 3.726], "face": "(111)", "cells_in_the_ending": 1, "outer_planes_before_relaxing": "Cu₃Au, Cu₃Au at 2.2 Å", "on_the_relaxed_bare_face": "each element's outermost atom lies at a depth of 0.0 Å for Au and 0.1 Å for Cu", "note": "The lattice lengths are the unstrained crystal's, and the bare levels the strained film's.", "bare_work_function_eV": 5.03}, "fit": "2 cells of Cu₃Au(111) on 3 of AlGaN₂(010), with [10-1] along [001], in 47.9 Å² and 144 atoms; the film is strained by +3.3% and −3.5% in the plane and +0.2% along its normal", "values": {"electron_barrier_eV": 2.25, "hole_barrier_eV": 2.14, "work_of_separation_J_per_m2": 1.88, "shortest_distance_across_A": 2.02, "interface_dipole_eV": 0.33}, "standard_errors": {}, "definitions": {"electron_barrier_eV": "The substrate's conduction edge less the Fermi level.", "hole_barrier_eV": "The Fermi level less the substrate's valence edge.", "work_of_separation_J_per_m2": "The energy to part the interface into two relaxed slabs, with the film still strained.", "shortest_distance_across_A": "The shortest distance between an atom of the substrate and one of the film.", "interface_dipole_eV": "How far joining raises the film's levels against the substrate's, from where a common vacuum level puts them."}, "search": ["the learned potential PET-MAD, with D3's dispersion, relaxed 32 placings, and has a work of separation of 2.04 J/m² for this one", "AlGaN₂ ends, before relaxing and in one cell of its face, in GaN, AlN at 0.9 Å, AlN at 2.7 Å", "Cu₃Au ends, before relaxing and in one cell of its face, in Cu₃Au, Cu₃Au at 2.2 Å", "AlGaN₂'s indices are on its ordered cell's axes, and its (010) is the (10-10) face of its parent wurtzite"], "other_endings": [], "bonding": "shortest distance across 2.02 Å (Cu–N, the film's atom first); contacts within 1.17 times their covalent radii and 0.7 Å of both atoms' shortest: Cu–N 6.3 per nm² at 2.02–2.07 Å, Cu–Ga 8.3 per nm² at 2.44–2.91 Å, Au–Ga 2.1 per nm² at 2.55 Å", "structure": {"cell_A": [[0.0, 5.088, 0.0], [-9.424, 0.0, 0.0], [0.0, 0.0, 46.08]], "symbols": "Ga N Al N N Al N Ga Ga N Al N N Al N Ga Ga N Al N N Al N Ga Ga N Al N N Al N Ga Ga N Al N N Al N Ga Ga N Al N N Al N Ga Ga N Al N N Al N Ga Ga N Al N N Al N Ga Ga N Al N N Al N Ga Ga N Al N N Al N Ga Ga N Al N N Al N Ga Ga N Al N N Al N Ga Cu Cu Cu Au Cu Cu Cu Au Cu Cu Cu Au Cu Cu Cu Au Cu Cu Cu Au Cu Cu Cu Au Cu Cu Cu Au Cu Cu Cu Au Cu Cu Cu Au Cu Cu Cu Au Cu Cu Cu Au Cu Cu Cu Au", "substrate_atoms": 96, "positions_from_the_learned_potential_A": [[-6.28, 0.17, 6.89], [-6.28, 1.96, 6.68], [-4.71, 2.53, 7.44], [-4.71, 4.42, 7.55], [-4.71, 1.89, 9.28], [-4.71, 0.01, 9.37], [-6.28, 4.5, 10.19], [-6.28, 2.53, 10.21], [-6.28, 0.0, 12.05], [-6.28, 1.96, 12.08], [-4.71, 2.54, 12.95], [-4.71, 4.43, 12.99], [-4.71, 1.89, 14.72], [-4.71, 0.0, 14.75], [-6.28, 4.51, 15.63], [-6.28, 2.55, 15.65], [-6.28, 0.0, 17.48], [-6.28, 1.96, 17.51], [-4.71, 2.54, 18.39], [-4.71, 4.43, 18.42], [-4.71, 1.89, 20.15], [-4.71, 0.0, 20.19], [-6.28, 4.51, 21.06], [-6.28, 2.55, 21.09], [-6.28, 5.09, 22.91], [-6.28, 1.96, 22.95], [-4.7, 2.55, 23.78], [-4.71, 4.44, 23.85], [-4.69, 1.88, 25.55], [-4.73, 5.08, 25.62], [-6.28, 4.46, 26.46], [-6.28, 2.55, 26.37], [-3.14, 0.17, 6.89], [-3.14, 1.96, 6.68], [-1.57, 2.53, 7.44], [-1.57, 4.42, 7.55], [-1.57, 1.89, 9.28], [-1.57, 0.01, 9.37], [-3.14, 4.5, 10.19], [-3.14, 2.53, 10.21], [-3.14, 0.0, 12.05], [-3.14, 1.96, 12.08], [-1.57, 2.54, 12.95], [-1.57, 4.43, 12.99], [-1.57, 1.89, 14.72], [-1.57, 0.0, 14.75], [-3.14, 4.51, 15.63], [-3.14, 2.55, 15.65], [-3.14, 0.0, 17.48], [-3.14, 1.96, 17.51], [-1.57, 2.54, 18.39], [-1.57, 4.43, 18.42], [-1.57, 1.89, 20.15], [-1.57, 0.0, 20.19], [-3.14, 4.51, 21.06], [-3.14, 2.55, 21.09], [-3.14, 5.09, 22.92], [-3.13, 1.96, 22.94], [-1.57, 2.55, 23.81], [-1.57, 4.44, 23.88], [-1.58, 1.89, 25.6], [-1.57, 0.0, 25.67], [-3.17, 4.52, 26.5], [-3.15, 2.58, 26.48], [-0.0, 0.17, 6.89], [-9.42, 1.96, 6.68], [-7.85, 2.53, 7.44], [-7.85, 4.42, 7.55], [-7.85, 1.89, 9.28], [-7.85, 0.01, 9.37], [-0.0, 4.5, 10.19], [-0.0, 2.53, 10.21], [0.0, 0.0, 12.05], [0.0, 1.96, 12.08], [-7.85, 2.54, 12.95], [-7.85, 4.43, 12.99], [-7.85, 1.89, 14.72], [-7.85, 0.0, 14.75], [0.0, 4.51, 15.63], [0.0, 2.55, 15.65], [0.0, 0.0, 17.48], [0.0, 1.96, 17.51], [-7.85, 2.54, 18.39], [-7.85, 4.43, 18.42], [-7.85, 1.89, 20.15], [-7.85, 0.0, 20.19], [0.0, 4.51, 21.06], [0.0, 2.55, 21.09], [-0.01, 5.09, 22.92], [-0.01, 1.96, 22.95], [-7.86, 2.55, 23.78], [-7.85, 4.44, 23.84], [-7.87, 1.87, 25.55], [-7.84, 5.08, 25.63], [-9.4, 4.51, 26.49], [-9.42, 2.57, 26.48], [-6.68, 2.54, 39.28], [-9.15, 3.85, 39.28], [-6.68, 0.06, 39.28], [-9.06, 1.3, 39.4], [-0.49, 2.56, 37.2], [-7.58, 1.3, 37.2], [-0.48, 0.04, 37.19], [-7.56, 3.84, 37.18], [-8.41, 0.03, 35.06], [-6.05, 3.85, 35.06], [-8.41, 2.57, 35.06], [-6.06, 1.3, 35.06], [-6.93, 2.6, 32.93], [-9.23, 3.85, 32.91], [-6.89, 0.05, 32.9], [-9.26, 1.3, 32.93], [-0.71, 2.61, 30.87], [-7.74, 1.31, 30.82], [-0.63, 0.07, 30.76], [-7.71, 3.89, 30.7], [-8.76, 5.07, 28.39], [-6.25, 4.01, 28.45], [-8.7, 2.42, 28.82], [-1.59, 3.78, 28.75], [-1.97, 5.09, 39.28], [-4.44, 1.3, 39.28], [-1.97, 2.6, 39.28], [-4.35, 3.85, 39.4], [-5.2, 0.02, 37.2], [-2.87, 3.84, 37.2], [-5.2, 2.58, 37.19], [-2.85, 1.3, 37.18], [-3.7, 2.58, 35.06], [-1.34, 1.3, 35.06], [-3.7, 0.02, 35.06], [-1.35, 3.84, 35.06], [-2.18, 0.0, 32.92], [-4.55, 1.3, 32.92], [-2.21, 2.54, 32.94], [-4.56, 3.85, 32.93], [-5.33, 5.04, 30.66], [-3.04, 3.81, 30.85], [-5.43, 2.53, 30.85], [-3.05, 1.24, 30.77], [-3.99, 2.66, 28.81], [-1.49, 1.29, 28.66], [-3.75, 0.12, 28.36], [-6.28, 1.42, 28.68]], "relaxed_positions_A": [[-6.28, 0.17, 6.89], [-6.28, 1.96, 6.68], [-4.71, 2.53, 7.44], [-4.71, 4.42, 7.55], [-4.71, 1.89, 9.28], [-4.71, 0.01, 9.37], [-6.28, 4.5, 10.19], [-6.28, 2.53, 10.21], [-6.28, 0.0, 12.05], [-6.28, 1.96, 12.08], [-4.71, 2.54, 12.95], [-4.71, 4.43, 12.99], [-4.71, 1.89, 14.72], [-4.71, 0.0, 14.75], [-6.28, 4.51, 15.63], [-6.28, 2.55, 15.65], [-6.28, 0.0, 17.48], [-6.28, 1.96, 17.51], [-4.71, 2.54, 18.39], [-4.71, 4.43, 18.42], [-4.71, 1.89, 20.15], [-4.71, 0.0, 20.19], [-6.28, 4.51, 21.06], [-6.28, 2.55, 21.09], [-6.29, 5.09, 22.91], [-6.29, 1.96, 22.94], [-4.71, 2.55, 23.79], [-4.71, 4.43, 23.84], [-4.7, 1.86, 25.55], [-4.73, 5.07, 25.62], [-6.28, 4.43, 26.43], [-6.29, 2.52, 26.4], [-3.14, 0.17, 6.89], [-3.14, 1.96, 6.68], [-1.57, 2.53, 7.44], [-1.57, 4.42, 7.55], [-1.57, 1.89, 9.28], [-1.57, 0.01, 9.37], [-3.14, 4.5, 10.19], [-3.14, 2.53, 10.21], [-3.14, 0.0, 12.05], [-3.14, 1.96, 12.08], [-1.57, 2.54, 12.95], [-1.57, 4.43, 12.99], [-1.57, 1.89, 14.72], [-1.57, 0.0, 14.75], [-3.14, 4.51, 15.63], [-3.14, 2.55, 15.65], [-3.14, 0.0, 17.48], [-3.14, 1.96, 17.51], [-1.57, 2.54, 18.39], [-1.57, 4.43, 18.42], [-1.57, 1.89, 20.15], [-1.57, 0.0, 20.19], [-3.14, 4.51, 21.06], [-3.14, 2.55, 21.09], [-3.14, 5.09, 22.92], [-3.13, 1.96, 22.94], [-1.57, 2.55, 23.82], [-1.57, 4.44, 23.88], [-1.58, 1.89, 25.61], [-1.57, -0.01, 25.68], [-3.17, 4.51, 26.49], [-3.16, 2.57, 26.51], [-0.0, 0.17, 6.89], [-9.42, 1.96, 6.68], [-7.85, 2.53, 7.44], [-7.85, 4.42, 7.55], [-7.85, 1.89, 9.28], [-7.85, 0.01, 9.37], [-0.0, 4.5, 10.19], [-0.0, 2.53, 10.21], [0.0, 0.0, 12.05], [0.0, 1.96, 12.08], [-7.85, 2.54, 12.95], [-7.85, 4.43, 12.99], [-7.85, 1.89, 14.72], [-7.85, 0.0, 14.75], [0.0, 4.51, 15.63], [0.0, 2.55, 15.65], [0.0, 0.0, 17.48], [0.0, 1.96, 17.51], [-7.85, 2.54, 18.39], [-7.85, 4.43, 18.42], [-7.85, 1.89, 20.15], [-7.85, 0.0, 20.19], [0.0, 4.51, 21.06], [0.0, 2.55, 21.09], [-0.01, 5.09, 22.92], [-0.01, 1.96, 22.94], [-7.86, 2.55, 23.79], [-7.86, 4.43, 23.84], [-7.88, 1.86, 25.55], [-7.85, 5.06, 25.62], [-9.4, 4.49, 26.48], [-9.43, 2.55, 26.52], [-6.66, 2.54, 39.32], [-9.13, 3.84, 39.32], [-6.67, 0.05, 39.32], [-9.04, 1.3, 39.44], [-0.47, 2.56, 37.23], [-7.56, 1.3, 37.24], [-0.47, 0.04, 37.23], [-7.55, 3.84, 37.22], [-8.4, 0.03, 35.1], [-6.04, 3.84, 35.09], [-8.4, 2.57, 35.1], [-6.04, 1.3, 35.1], [-6.92, 2.61, 32.95], [-9.2, 3.85, 32.94], [-6.87, 0.05, 32.93], [-9.25, 1.31, 32.97], [-0.69, 2.62, 30.92], [-7.73, 1.32, 30.87], [-0.61, 0.08, 30.79], [-7.7, 3.9, 30.68], [-8.77, 5.03, 28.37], [-6.24, 4.07, 28.42], [-8.71, 2.4, 28.85], [-1.6, 3.8, 28.8], [-1.95, 5.08, 39.32], [-4.42, 1.3, 39.32], [-1.95, 2.6, 39.32], [-4.33, 3.84, 39.44], [-5.18, 0.02, 37.23], [-2.85, 3.84, 37.24], [-5.18, 2.58, 37.23], [-2.84, 1.3, 37.22], [-3.69, 2.57, 35.1], [-1.33, 1.3, 35.09], [-3.69, 0.02, 35.1], [-1.33, 3.84, 35.1], [-2.16, 0.01, 32.96], [-4.53, 1.3, 32.94], [-2.21, 2.54, 32.97], [-4.55, 3.85, 32.97], [-5.33, 5.05, 30.67], [-3.05, 3.81, 30.9], [-5.42, 2.54, 30.89], [-3.03, 1.23, 30.79], [-3.99, 2.67, 28.85], [-1.48, 1.3, 28.69], [-3.72, 0.15, 28.35], [-6.28, 1.46, 28.72]], "largest_force_eV_per_A": 0.069}, "run_times": ["structure search with the learned potential PET-MAD and D3 (144 atoms): 461 s on 16 vCPUs (AMD EPYC).", "r²SCAN+rVV10 potentials and edges of a bulk crystal in our DFT code (8 atoms): 5 s on 16 vCPUs (AMD EPYC).", "HSE06 band edges of a bulk crystal in our DFT code (8 atoms): 7 s on 16 vCPUs (AMD EPYC).", "r²SCAN+rVV10 relaxation of a slab in our DFT code, 3 runs (48 to 144 atoms): 63 to 466 s each on 16 vCPUs (AMD EPYC, Intel Xeon).", "r²SCAN+rVV10 single point of a slab in our DFT code, 3 runs (48 to 144 atoms): 60 to 496 s each on 16 vCPUs (Intel Xeon)."]}